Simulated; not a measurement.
{"material": "Pbam Ca₂SnO₄(010) on Imma Zn₂SnO₄(001) [spinel (100)]", "family": "junctions of semiconductors and insulators", "design": {"substrate": "Zn2SnO4", "film": "Ca2SnO4", "fit": 1}, "method": "One abrupt interface between two stoichiometric slabs in vacuum, at 0 K, with the film strained to the substrate. Indices are on the axes of each space group's standard setting. Each crystal was relaxed beforehand in r²SCAN+rVV10 in VASP. The learned potential PET-MAD ranked its faces and endings, and with D3 chose the arrangement, and but for magnetic metals and some other magnets set the film's thinning and inner displacements and each slab's far face, which DFT holds as they are. r²SCAN+rVV10 in our DFT code (PAW, 480 eV, dipole correction) relaxed up to 6 Å on each side of the interface, and the same atoms of each slab alone, for up to three pairs of endings. The values are those of the pair with the highest work of separation less the cost of its two cuts, which is the potential's less what the bare slabs gain in DFT. Band edges are those of the unstrained bulk crystals in HSE06, plus any spin–orbit shift from r²SCAN in VASP, lined up by the atoms' potentials in each slab's middle, and followed to the interface along any field there.", "check_against_measurements": {"summary": "The valence offsets were compared with published measurements on 103 pairs, whatever face was measured, and the conduction offsets on 40, many of them derived from measured gaps. They were 0.91 and 0.93 eV off (root mean square). Half of the valence offsets were within 0.38 eV, but 19 missed by over 1 eV, and the worst by 3.9 eV. Sorted afterwards, those with a face that is said to be made neutral by a partly filled plane, or with a warning of a field, did no better than predicting no change, and those with a gap of over 6 eV were about 1.2 eV off. The work and the dipole are unchecked. About a fifth of the library was added after this comparison: most of its magnets, ordered alloys and semimetals, every crystal of over 24 atoms, and those with Pr, Nd or a noble gas.", "properties": {"valence offset": {"bar": "missed, with a mean error in a change of 0.92 eV, against a bar of 0.35 and 1.76 for predicting no change", "least_change_taken_as_resolved": "0.95 eV"}, "conduction offset": {"bar": "missed, with a mean error in a change of 0.70 eV, against a bar of 0.35 and 1.42 for predicting no change", "least_change_taken_as_resolved": "0.95 eV"}}}, "known_limit": "Our DFT code often warns that a k-mesh, which is shifted off Γ, lacks the crystal's symmetry. For 107 bulk crystals with that warning, the HSE06 gaps were within 0.1 eV of VASP's. Its effect on the slabs is untested.", "warnings": ["Zn₂SnO₄ is a small ordered cell, which stands for a crystal whose mixed atoms are usually disordered. Its gap and band edges may differ from a random one's by a few tenths of an eV.", "Nothing tests how far the two crystals would react in time, or whether this interface could be grown. Other faces, endings or oxygen contents can give very different values."], "substrate": {"formula": "Zn2SnO4", "space_group": "Imma", "lattice_lengths_A": [5.984, 6.236, 8.66], "face": "(001)", "cells_in_the_ending": 1, "outer_planes_before_relaxing": "Sn₂O₄, Zn at 1.2 Å, Zn₂O₄ at 2.2 Å", "on_the_relaxed_bare_face": "each element's outermost atom lies at a depth of 0.0 Å for O, 0.2 Å for Sn and 1.2 Å for Zn", "hse06_gap_eV": 2.82, "r2scan_rvv10_gap_without_spin_orbit_coupling_eV": 1.53, "spin_orbit_coupling_included": true, "bare_ionisation_energy_eV": 6.77, "bare_electron_affinity_eV": 3.96}, "film": {"formula": "Ca2SnO4", "space_group": "Pbam", "lattice_lengths_A": [5.748, 9.68, 3.268], "face": "(010)", "cells_in_the_ending": 1, "outer_planes_before_relaxing": "CaO, CaO at 1.3 Å, O at 2.6 Å", "on_the_relaxed_bare_face": "each element's outermost atom lies at a depth of 0.0 Å for O, 0.0 Å for Ca and 2.9 Å for Sn", "note": "The lattice lengths are the unstrained crystal's, and the bare levels the strained film's.", "hse06_gap_eV": 4.47, "r2scan_rvv10_gap_without_spin_orbit_coupling_eV": 3.46, "spin_orbit_coupling_included": true, "bare_ionisation_energy_eV": 6.09, "bare_electron_affinity_eV": 1.61}, "fit": "2 cells of Ca₂SnO₄(010) on 1 of Zn₂SnO₄(001), with [100] along [100], in 37.3 Å² and 140 atoms; the film is strained by +4.1% and −4.6% in the plane and +0.4% along its normal", "values": {"valence_offset_eV": -1.26, "conduction_offset_eV": 0.4, "work_of_separation_J_per_m2": 2.85, "shortest_distance_across_A": 2.05, "interface_dipole_eV": -1.94, "alignment": "straddling (type I), with the lower conduction edge in Zn₂SnO₄ and the higher valence edge in Zn₂SnO₄"}, "standard_errors": {}, "definitions": {"valence_offset_eV": "The film's valence edge less the substrate's.", "conduction_offset_eV": "The film's conduction edge less the substrate's.", "work_of_separation_J_per_m2": "The energy to part the interface into two relaxed slabs, with the film still strained.", "shortest_distance_across_A": "The shortest distance between an atom of the substrate and one of the film.", "interface_dipole_eV": "How far joining raises the film's levels against the substrate's, from where a common vacuum level puts them."}, "search": ["the learned potential PET-MAD, with D3's dispersion, relaxed 48 placings of 6 pairs of endings, and has a work of separation of 2.85 J/m² for this one", "Zn₂SnO₄ ends, before relaxing and in one cell of its face, in Sn₂O₄, Zn at 1.2 Å, Zn₂O₄ at 2.2 Å", "Ca₂SnO₄ ends, before relaxing and in one cell of its face, in CaO, CaO at 1.3 Å, O at 2.6 Å", "Zn₂SnO₄'s indices are on its ordered cell's axes, and its (001) is the (100) face of its parent spinel"], "other_endings": ["in the same DFT with Zn₂SnO₄ ending in Zn, Zn₂O₄ at 0.9 Å, Zn at 1.9 Å and Ca₂SnO₄ ending in O, Sn at 0.5 Å, O at 1.0 Å, CaO at 2.3 Å, which ranks 0.33 J/m² behind: valence offset −1.30 eV, conduction offset +0.36 eV, dipole −0.15 eV and work of separation 2.52 J/m², with a bare ionisation energy of 6.92 eV for Zn₂SnO₄, a bare ionisation energy of 8.08 eV for Ca₂SnO₄ and O–Zn nearest across (its joined cell's furthest atom, of O, moved 0.31 Å)", "in the same DFT with Zn₂SnO₄ ending in Zn, Zn₂O₄ at 0.9 Å, Zn at 1.9 Å, which ranks 0.70 J/m² behind: valence offset −1.49 eV, conduction offset +0.17 eV, dipole −2.32 eV and work of separation 2.15 J/m², with a bare ionisation energy of 6.92 eV for Zn₂SnO₄ and O–Zn nearest across (its joined cell's furthest atom, of Zn, moved 0.52 Å)"], "bonding": "shortest distance across 2.05 Å (O–Sn, the film's atom first); contacts within 1.17 times their covalent radii and 0.7 Å of both atoms' shortest: O–Sn 5.4 per nm² at 2.05 Å, Ca–O 10.7 per nm² at 2.27–2.70 Å", "structure": {"cell_A": [[5.984, 0.0, 0.0], [0.0, 6.236, 0.0], [0.0, 0.0, 57.6]], "symbols": "Zn O O Zn Zn O O Zn O O Sn Sn O O Zn O O Zn Zn O O Zn O O Sn Sn O O Zn O O Zn Zn O O Zn O O Sn Sn O O Zn O O Zn Zn O O Zn O O Sn Sn O O Zn O O Zn Zn O O Zn O O Sn Sn O O Zn O O Zn Zn O O Zn O O Sn Sn O O O Sn O Ca O O Ca O Sn O Ca O O Ca O Sn O Ca O O Ca O Sn O Ca O O Ca O Sn O Ca O O Ca O Sn O Ca O O Ca O Sn O Ca O O Ca O Sn O Ca O O Ca", "substrate_atoms": 84, "positions_from_the_learned_potential_A": [[2.98, 4.68, 6.76], [5.98, 0.12, 7.0], [5.98, 2.99, 7.01], [1.31, 1.56, 7.15], [4.67, 1.56, 7.14], [2.99, 2.91, 7.19], [2.99, 0.2, 7.19], [5.98, 4.68, 7.87], [1.61, 1.56, 9.31], [4.38, 1.56, 9.31], [2.99, 3.1, 9.3], [2.99, 0.02, 9.3], [4.35, 4.68, 9.23], [1.63, 4.68, 9.23], [0.0, 1.56, 10.5], [2.99, 3.23, 11.34], [2.99, 6.12, 11.34], [4.49, 4.68, 11.43], [1.5, 4.68, 11.43], [0.0, 6.13, 11.56], [0.0, 3.22, 11.56], [2.99, 1.56, 12.37], [4.59, 4.68, 13.59], [1.4, 4.68, 13.59], [0.0, 0.0, 13.6], [0.0, 3.12, 13.6], [1.4, 1.56, 13.6], [4.59, 1.56, 13.6], [2.99, 4.68, 14.82], [0.0, 0.11, 15.63], [0.0, 3.01, 15.63], [1.5, 1.56, 15.76], [4.49, 1.56, 15.76], [2.99, 3.01, 15.89], [2.99, 0.11, 15.89], [0.0, 4.68, 16.7], [1.59, 1.56, 17.92], [4.39, 1.56, 17.92], [2.99, 3.12, 17.93], [2.99, 0.0, 17.93], [4.39, 4.68, 17.93], [1.59, 4.68, 17.93], [0.0, 1.56, 19.15], [2.99, 3.22, 19.96], [2.99, 6.13, 19.96], [4.49, 4.68, 20.09], [1.5, 4.68, 20.09], [0.0, 6.13, 20.22], [0.0, 3.22, 20.22], [2.99, 1.56, 21.03], [4.59, 4.68, 22.25], [1.4, 4.68, 22.25], [0.0, 0.0, 22.26], [0.0, 3.12, 22.26], [1.4, 1.56, 22.26], [4.59, 1.56, 22.26], [2.99, 4.68, 23.48], [0.0, 0.11, 24.29], [0.0, 3.01, 24.29], [1.5, 1.56, 24.42], [4.49, 1.56, 24.42], [2.99, 3.01, 24.55], [2.99, 0.11, 24.55], [0.0, 4.68, 25.36], [1.59, 1.56, 26.56], [4.38, 1.56, 26.59], [2.98, 3.12, 26.58], [2.98, 6.23, 26.58], [4.39, 4.68, 26.6], [1.59, 4.68, 26.58], [5.98, 1.56, 27.83], [2.98, 3.24, 28.61], [2.98, 6.12, 28.61], [4.54, 4.68, 28.71], [1.52, 4.68, 28.8], [0.09, 6.15, 28.9], [0.09, 3.21, 28.9], [2.87, 1.56, 29.59], [4.56, 4.68, 30.71], [1.29, 4.68, 31.2], [5.92, 0.01, 30.95], [5.92, 3.11, 30.95], [1.37, 1.56, 31.12], [4.51, 1.56, 30.72], [1.02, 1.55, 50.84], [5.86, 3.11, 50.2], [4.53, 1.55, 49.86], [2.49, 1.55, 48.67], [0.73, 3.11, 48.38], [3.71, 3.11, 47.39], [5.48, 1.55, 47.18], [1.56, 1.55, 45.94], [2.92, 3.11, 45.5], [4.28, 1.55, 45.02], [0.38, 1.54, 43.74], [2.14, 3.1, 43.62], [5.13, 3.1, 42.53], [3.37, 1.54, 42.41], [1.28, 1.55, 41.12], [5.92, 3.11, 40.65], [4.56, 1.55, 40.17], [2.48, 1.56, 38.88], [0.72, 3.12, 38.76], [3.71, 3.12, 37.69], [5.46, 1.56, 37.58], [1.59, 1.56, 36.28], [2.94, 3.13, 35.8], [4.3, 1.56, 35.34], [0.42, 1.56, 34.13], [2.18, 3.13, 33.91], [5.26, 3.1, 32.89], [3.48, 1.56, 32.81], [1.02, 4.67, 50.84], [5.86, 6.23, 50.2], [4.53, 4.67, 49.86], [2.49, 4.67, 48.67], [0.73, 6.23, 48.38], [3.71, 6.23, 47.39], [5.48, 4.67, 47.18], [1.56, 4.67, 45.94], [2.92, 6.23, 45.5], [4.28, 4.67, 45.02], [0.38, 4.66, 43.74], [2.14, 6.22, 43.62], [5.13, 6.22, 42.53], [3.37, 4.65, 42.41], [1.28, 4.67, 41.12], [5.92, 6.23, 40.65], [4.56, 4.67, 40.17], [2.48, 4.68, 38.88], [0.72, 0.0, 38.76], [3.71, 0.01, 37.69], [5.47, 4.68, 37.57], [1.58, 4.68, 36.28], [2.94, 6.23, 35.8], [4.31, 4.68, 35.36], [0.38, 4.68, 34.1], [2.18, 6.23, 33.9], [5.25, 0.02, 32.89], [3.35, 4.68, 32.61]], "relaxed_positions_A": [[2.98, 4.68, 6.76], [5.98, 0.12, 7.0], [5.98, 2.99, 7.01], [1.31, 1.56, 7.15], [4.67, 1.56, 7.14], [2.99, 2.91, 7.19], [2.99, 0.2, 7.19], [5.98, 4.68, 7.87], [1.61, 1.56, 9.31], [4.38, 1.56, 9.31], [2.99, 3.1, 9.3], [2.99, 0.02, 9.3], [4.35, 4.68, 9.23], [1.63, 4.68, 9.23], [0.0, 1.56, 10.5], [2.99, 3.23, 11.34], [2.99, 6.12, 11.34], [4.49, 4.68, 11.43], [1.5, 4.68, 11.43], [0.0, 6.13, 11.56], [0.0, 3.22, 11.56], [2.99, 1.56, 12.37], [4.59, 4.68, 13.59], [1.4, 4.68, 13.59], [0.0, 0.0, 13.6], [0.0, 3.12, 13.6], [1.4, 1.56, 13.6], [4.59, 1.56, 13.6], [2.99, 4.68, 14.82], [0.0, 0.11, 15.63], [0.0, 3.01, 15.63], [1.5, 1.56, 15.76], [4.49, 1.56, 15.76], [2.99, 3.01, 15.89], [2.99, 0.11, 15.89], [0.0, 4.68, 16.7], [1.59, 1.56, 17.92], [4.39, 1.56, 17.92], [2.99, 3.12, 17.93], [2.99, 0.0, 17.93], [4.39, 4.68, 17.93], [1.59, 4.68, 17.93], [0.0, 1.56, 19.15], [2.99, 3.22, 19.96], [2.99, 6.13, 19.96], [4.49, 4.68, 20.09], [1.5, 4.68, 20.09], [0.0, 6.13, 20.22], [0.0, 3.22, 20.22], [2.99, 1.56, 21.03], [4.59, 4.68, 22.25], [1.4, 4.68, 22.25], [0.0, 0.0, 22.26], [0.0, 3.12, 22.26], [1.4, 1.56, 22.26], [4.59, 1.56, 22.26], [2.99, 4.68, 23.48], [0.0, 0.11, 24.29], [0.0, 3.01, 24.29], [1.5, 1.56, 24.42], [4.49, 1.56, 24.42], [2.99, 3.01, 24.55], [2.99, 0.11, 24.55], [0.0, 4.68, 25.36], [1.59, 1.56, 26.56], [4.38, 1.56, 26.59], [2.98, 3.12, 26.58], [2.98, 6.23, 26.58], [4.39, 4.68, 26.6], [1.59, 4.68, 26.57], [5.99, 1.56, 27.82], [2.97, 3.24, 28.6], [2.97, 6.12, 28.6], [4.54, 4.68, 28.7], [1.51, 4.68, 28.79], [0.09, 6.15, 28.9], [0.09, 3.21, 28.9], [2.87, 1.56, 29.59], [4.56, 4.68, 30.7], [1.29, 4.68, 31.22], [5.91, 0.01, 30.95], [5.91, 3.11, 30.95], [1.37, 1.56, 31.13], [4.5, 1.56, 30.72], [1.03, 1.55, 50.85], [5.87, 3.11, 50.21], [4.53, 1.55, 49.87], [2.5, 1.55, 48.68], [0.74, 3.11, 48.39], [3.71, 3.11, 47.4], [5.49, 1.55, 47.19], [1.57, 1.55, 45.95], [2.93, 3.11, 45.51], [4.28, 1.55, 45.03], [0.38, 1.54, 43.74], [2.14, 3.1, 43.63], [5.14, 3.1, 42.54], [3.37, 1.54, 42.42], [1.29, 1.55, 41.13], [5.92, 3.11, 40.65], [4.57, 1.55, 40.18], [2.48, 1.56, 38.89], [0.72, 3.12, 38.77], [3.71, 3.12, 37.7], [5.47, 1.56, 37.59], [1.59, 1.56, 36.28], [2.94, 3.13, 35.81], [4.29, 1.56, 35.34], [0.42, 1.56, 34.12], [2.17, 3.13, 33.91], [5.25, 3.1, 32.89], [3.47, 1.56, 32.81], [1.03, 4.67, 50.85], [5.87, 6.23, 50.21], [4.53, 4.67, 49.87], [2.5, 4.67, 48.68], [0.74, 6.23, 48.39], [3.71, 6.23, 47.4], [5.49, 4.67, 47.19], [1.57, 4.67, 45.95], [2.93, 6.23, 45.51], [4.28, 4.67, 45.03], [0.38, 4.66, 43.74], [2.14, 6.22, 43.63], [5.14, 6.22, 42.54], [3.37, 4.65, 42.42], [1.29, 4.67, 41.13], [5.92, 6.23, 40.65], [4.57, 4.67, 40.18], [2.48, 4.68, 38.89], [0.72, 0.0, 38.77], [3.71, 0.01, 37.7], [5.47, 4.68, 37.58], [1.58, 4.68, 36.28], [2.94, 6.23, 35.81], [4.31, 4.68, 35.37], [0.37, 4.68, 34.08], [2.17, 6.23, 33.91], [5.24, 0.02, 32.89], [3.34, 4.68, 32.61]], "largest_force_eV_per_A": 0.077}, "run_times": ["structure search with the learned potential PET-MAD and D3 (140 atoms): 323 s on 16 vCPUs (AMD EPYC).", "r²SCAN+rVV10 potentials and edges of a bulk crystal in our DFT code, 2 runs (14 atoms): 10 to 17 s each on 16 vCPUs (AMD EPYC, Intel Xeon).", "HSE06 band edges of a bulk crystal in our DFT code, 2 runs (14 atoms): 13 to 15 s each on 16 vCPUs (AMD EPYC).", "r²SCAN+rVV10 relaxation of a slab in our DFT code, 7 runs (56 to 140 atoms): 67 to 498 s each on 16 vCPUs (AMD EPYC, Intel Xeon).", "r²SCAN+rVV10 single point of a slab in our DFT code, 7 runs (56 to 140 atoms): 26 to 208 s each on 16 vCPUs (AMD EPYC, Intel Xeon)."]}